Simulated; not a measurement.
{"formula": "RaSrN4", "space_group": "C2", "property": "Bader charges", "method": {"name": "r²SCAN, with Bader's analysis of the density", "program": "our DFT code", "known_error": "In our tests on over 100 crystals, our DFT code's and VASP's mean charges of an element differed by 0.01 e in the median, and by about 0.3 e at most, in perchlorates, where our DFT code's match a calculation with all the electrons."}, "notes": ["A Bader charge is not an oxidation state: in a salt it's usually smaller, and in an alloy it also counts how the atoms share the space.", "Our own script averages the atoms' charges, and gives any maximum of the density on a bond between two like atoms of a non-metal or metalloid to those atoms.", "Electrons between the atoms, as in an electride, count as an atom's unless the density has a maximum there.", "The values leave out spin–orbit coupling.", "The remaining notes are on the crystal's structure and ground state.", "Nearly all the compounds of Ra from which the hull is built are copies of like elements' compounds, so a missing competing phase is likelier than usual."], "caution": "The crystal's structure or ground state is in some doubt; see the notes after the results.", "structure": {"cell": {"a": 6.869, "b": 4.497, "c": 7.222, "beta": 106.2}, "sites": [["Ra", "2a", 0, 0, 0], ["Sr", "2b", 0, 0.4076, 0.5], ["N", "4c", 0.1985, 0.8413, 0.6799], ["N", "4c", 0.2051, 0.5529, 0.2271]], "relaxed_in": "r²SCAN", "starting_structure": "a guess, made by putting other elements into another crystal's structure, with its cell estimated from like compounds, by learned potentials and a fit to DFT's volumes"}, "values": {"mean_charges_e": {"Ra": 1.44, "Sr": 1.54, "N": -0.75}, "mean_basin_volumes_Å3": {"Ra": 28.5, "Sr": 17.9, "N": 15.2}}, "ground_state": {"method": "r²SCAN", "program": "our DFT code", "energy_above_hull_meV_per_atom": 33, "magnetic_order": "antiferromagnetic"}, "notes_on_the_results": {"notes": ["The remaining notes are on the crystal's structure and ground state.", "Only some starts reach its moments, and DFT often gives such a metal moments that the real one lacks, so this one's may not be real."]}, "run_times": {"this_property": ["Our DFT code, r²SCAN single point with Bader charges (12 atoms, 432 k-points, spin-polarised): 47 s on 16 vCPUs (Intel Xeon)."]}}